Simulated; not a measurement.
{"material": "I-4 ZnIn₂Se₄(100) on I-42d MgGeAs₂(100)", "family": "junctions of semiconductors and insulators", "design": {"substrate": "MgGeAs2", "film": "ZnIn2Se4", "fit": 1}, "method": "One abrupt interface between two stoichiometric slabs in vacuum, at 0 K, with the film strained to the substrate. Indices are on the axes of each space group's standard setting. Each crystal was relaxed beforehand in r²SCAN+rVV10 in VASP. The learned potential PET-MAD ranked its faces and endings, and with D3 chose the arrangement, and but for magnetic metals and some other magnets set the film's thinning and inner displacements and each slab's far face, which DFT holds as they are. r²SCAN+rVV10 in our DFT code (PAW, 480 eV, dipole correction) relaxed up to 6 Å on each side of the interface, and the same atoms of each slab alone, for up to three pairs of endings. The values are those of the pair with the highest work of separation less the cost of its two cuts, which is the potential's less what the bare slabs gain in DFT. Band edges are those of the unstrained bulk crystals in HSE06, plus any spin–orbit shift from r²SCAN in VASP, lined up by the atoms' potentials in each slab's middle, and followed to the interface along any field there.", "check_against_measurements": {"summary": "The valence offsets were compared with published measurements on 103 pairs, whatever face was measured, and the conduction offsets on 40, many of them derived from measured gaps. They were 0.91 and 0.93 eV off (root mean square). Half of the valence offsets were within 0.38 eV, but 19 missed by over 1 eV, and the worst by 3.9 eV. Sorted afterwards, those with a face that is said to be made neutral by a partly filled plane, or with a warning of a field, did no better than predicting no change, and those with a gap of over 6 eV were about 1.2 eV off. The work and the dipole are unchecked. About a fifth of the library was added after this comparison: most of its magnets, ordered alloys and semimetals, every crystal of over 24 atoms, and those with Pr, Nd or a noble gas.", "properties": {"valence offset": {"bar": "missed, with a mean error in a change of 0.92 eV, against a bar of 0.35 and 1.76 for predicting no change", "least_change_taken_as_resolved": "0.95 eV"}, "conduction offset": {"bar": "missed, with a mean error in a change of 0.70 eV, against a bar of 0.35 and 1.42 for predicting no change", "least_change_taken_as_resolved": "0.95 eV"}}}, "warnings": ["Nothing tests whether the two crystals would react, or whether this interface could be grown. Other faces, endings or oxygen contents can give very different values."], "caution": "Some of these results are doubtful; see the notes after them.", "substrate": {"formula": "MgGeAs2", "space_group": "I-42d", "lattice_lengths_A": [5.944, 5.944, 11.071], "face": "(100)", "cells_in_the_ending": 1, "outer_planes_before_relaxing": "As₂, Mg₂Ge₂ at 1.5 Å, As₄ at 3.0 Å", "hse06_gap_eV": 1.51, "r2scan_rvv10_gap_without_spin_orbit_coupling_eV": 1.25, "spin_orbit_coupling_included": true, "bare_ionisation_energy_eV": 5.25, "bare_electron_affinity_eV": 3.74}, "film": {"formula": "ZnIn2Se4", "space_group": "I-4", "lattice_lengths_A": [5.704, 5.704, 11.548], "face": "(100)", "cells_in_the_ending": 1, "outer_planes_before_relaxing": "Se₂, ZnIn₂ at 1.6 Å, Se₃ at 3.0 Å", "note": "The lattice lengths are the unstrained crystal's, and the bare levels the strained film's.", "hse06_gap_eV": 1.82, "r2scan_rvv10_gap_without_spin_orbit_coupling_eV": 1.47, "spin_orbit_coupling_included": true, "bare_ionisation_energy_eV": 6.77, "bare_electron_affinity_eV": 4.96}, "fit": "1 cell of ZnIn₂Se₄(100) on 1 of MgGeAs₂(100), with [010] along [010], in 65.8 Å² and 120 atoms; the film is strained by +4.2% and −4.1% in the plane and +0.5% along its normal", "values": {"valence_offset_eV": -0.56, "conduction_offset_eV": -0.26, "work_of_separation_J_per_m2": 1.39, "shortest_distance_across_A": 2.43, "interface_dipole_eV": 0.96, "alignment": "staggered (type II), with the lower conduction edge in ZnIn₂Se₄ and the higher valence edge in MgGeAs₂"}, "standard_errors": {}, "definitions": {"valence_offset_eV": "The film's valence edge less the substrate's.", "conduction_offset_eV": "The film's conduction edge less the substrate's.", "work_of_separation_J_per_m2": "The energy to part the interface into two relaxed slabs, with the film still strained.", "shortest_distance_across_A": "The shortest distance between an atom of the substrate and one of the film.", "interface_dipole_eV": "How far joining raises the film's levels against the substrate's, from where a common vacuum level puts them."}, "search": ["the learned potential PET-MAD, with D3's dispersion, relaxed 64 placings of 2 pairs of endings, and has a work of separation of 1.39 J/m² for this one", "MgGeAs₂ ends, before relaxing and in one cell of its face, in As₂, Mg₂Ge₂ at 1.5 Å, As₄ at 3.0 Å", "ZnIn₂Se₄ ends, before relaxing and in one cell of its face, in Se₂, ZnIn₂ at 1.6 Å, Se₃ at 3.0 Å"], "other_endings": ["in the same DFT with MgGeAs₂ ending in MgGe, As₄ at 1.5 Å, Mg₂Ge₂ at 3.0 Å, which ranks 0.76 J/m² behind: valence offset −1.14 eV, conduction offset −0.84 eV, dipole +0.96 eV and work of separation 0.71 J/m² (its joined cell's furthest atom, of As, moved 1.46 Å; less sure, for a rearranged joined cell and a rearranged bare slab)"], "bonding": "shortest distance across 2.43 Å (Zn–As, the film's atom first); contacts within 1.17 times their covalent radii and 0.7 Å of both atoms' shortest: Zn–As 1.5 per nm² at 2.43 Å, Se–Ge 1.5 per nm² at 2.55 Å, In–As 1.5 per nm² at 2.55 Å, Se–Mg 4.6 per nm² at 2.58–2.63 Å", "structure": {"cell_A": [[5.944, 0.0, 0.0], [0.0, 11.071, 0.0], [0.0, 0.0, 60.48]], "symbols": "As As Mg Mg Ge Ge As As As As Mg Mg Ge Ge As As As As Mg Mg Ge Ge As As As As Mg Mg Ge Ge As As As As Mg Mg Ge Ge As As As As Mg Mg Ge Ge As As As As Mg Mg Ge Ge As As As As Mg Mg Ge Ge As As Se Se Zn In In Se Se Se Se Zn In In Se Se Se Se Zn In In Se Se Se Se Zn In In Se Se Se Se Zn In In Se Se Se Se Zn In In Se Se Se Se Zn In In Se Se Se Se Zn In In Se Se", "substrate_atoms": 64, "positions_from_the_learned_potential_A": [[1.13, 0.45, 6.69], [5.21, 9.9, 6.9], [2.4, 6.35, 8.67], [0.39, 2.21, 8.45], [3.02, 10.81, 8.28], [0.49, 8.21, 8.28], [1.68, 9.61, 9.9], [4.73, 6.98, 9.61], [4.2, 1.45, 9.61], [1.48, 4.18, 9.82], [5.89, 0.04, 11.19], [3.15, 8.17, 11.34], [5.89, 5.54, 11.19], [2.98, 2.79, 11.21], [4.46, 4.15, 12.56], [1.63, 1.38, 12.71], [1.34, 6.92, 12.71], [4.46, 9.69, 12.86], [2.97, 5.54, 14.2], [5.94, 2.77, 14.2], [2.97, 0.0, 14.2], [5.94, 8.3, 14.2], [1.49, 9.69, 15.54], [4.61, 6.92, 15.68], [4.31, 1.38, 15.68], [1.49, 4.15, 15.83], [5.94, 0.0, 17.17], [2.97, 8.3, 17.17], [5.94, 5.54, 17.17], [2.97, 2.77, 17.17], [4.46, 4.15, 18.51], [1.63, 1.38, 18.65], [1.34, 6.92, 18.65], [4.46, 9.69, 18.8], [2.97, 5.54, 20.14], [5.94, 2.77, 20.14], [2.97, 0.0, 20.14], [5.94, 8.3, 20.14], [1.49, 9.69, 21.48], [4.61, 6.92, 21.63], [4.31, 1.38, 21.63], [1.49, 4.15, 21.77], [5.94, 0.0, 23.11], [2.97, 8.3, 23.11], [5.94, 5.54, 23.11], [2.97, 2.77, 23.11], [4.46, 4.15, 24.45], [1.63, 1.38, 24.6], [1.34, 6.92, 24.6], [4.46, 9.69, 24.74], [2.98, 5.55, 26.08], [5.93, 2.75, 26.07], [2.96, 11.06, 26.09], [5.93, 8.28, 26.1], [1.49, 9.67, 27.45], [4.64, 6.88, 27.58], [4.26, 1.41, 27.58], [1.46, 4.15, 27.66], [5.92, 0.05, 28.99], [2.92, 8.15, 29.04], [0.05, 5.52, 29.11], [3.03, 2.94, 29.02], [4.34, 4.35, 30.52], [1.61, 6.56, 30.6], [4.44, 4.03, 53.79], [1.58, 7.07, 53.74], [2.56, 7.89, 51.81], [3.28, 3.3, 51.71], [5.92, 5.66, 52.46], [1.37, 9.77, 50.83], [4.56, 1.29, 50.71], [4.33, 6.79, 50.64], [1.3, 4.31, 50.51], [5.9, 2.73, 49.2], [5.87, 8.32, 49.21], [2.9, 11.06, 49.19], [4.34, 4.22, 47.96], [1.6, 6.85, 47.84], [1.25, 1.31, 47.7], [4.45, 9.76, 47.57], [2.91, 8.29, 46.34], [2.91, 2.78, 46.34], [5.88, 5.53, 46.34], [1.37, 9.76, 45.1], [4.57, 1.31, 44.98], [4.22, 6.84, 44.83], [1.48, 4.22, 44.71], [5.88, 2.75, 43.47], [5.88, 8.31, 43.47], [2.91, 11.07, 43.47], [4.34, 4.22, 42.23], [1.6, 6.85, 42.11], [1.25, 1.31, 41.96], [4.45, 9.76, 41.84], [2.91, 8.29, 40.61], [2.91, 2.78, 40.61], [5.88, 5.53, 40.6], [1.37, 9.76, 39.37], [4.57, 1.31, 39.24], [4.22, 6.84, 39.1], [1.48, 4.22, 38.97], [5.88, 2.75, 37.74], [5.88, 8.31, 37.74], [2.91, 11.07, 37.74], [4.34, 4.22, 36.5], [1.6, 6.85, 36.38], [1.25, 1.29, 36.23], [4.46, 9.77, 36.1], [2.92, 8.3, 34.88], [2.88, 2.8, 34.89], [5.88, 5.53, 34.88], [1.36, 9.74, 33.6], [4.62, 1.4, 33.48], [4.21, 6.83, 33.38], [1.48, 4.23, 33.25], [5.77, 2.95, 31.91], [0.09, 8.06, 31.97], [2.95, 0.02, 32.11], [1.5, 1.55, 30.51], [4.45, 9.67, 30.53]], "relaxed_positions_A": [[1.13, 0.45, 6.69], [5.21, 9.9, 6.9], [2.4, 6.35, 8.67], [0.39, 2.21, 8.45], [3.02, 10.81, 8.28], [0.49, 8.21, 8.28], [1.68, 9.61, 9.9], [4.73, 6.98, 9.61], [4.2, 1.45, 9.61], [1.48, 4.18, 9.82], [5.89, 0.04, 11.19], [3.15, 8.17, 11.34], [5.89, 5.54, 11.19], [2.98, 2.79, 11.21], [4.46, 4.15, 12.56], [1.63, 1.38, 12.71], [1.34, 6.92, 12.71], [4.46, 9.69, 12.86], [2.97, 5.54, 14.2], [5.94, 2.77, 14.2], [2.97, 0.0, 14.2], [5.94, 8.3, 14.2], [1.49, 9.69, 15.54], [4.61, 6.92, 15.68], [4.31, 1.38, 15.68], [1.49, 4.15, 15.83], [5.94, 0.0, 17.17], [2.97, 8.3, 17.17], [5.94, 5.54, 17.17], [2.97, 2.77, 17.17], [4.46, 4.15, 18.51], [1.63, 1.38, 18.65], [1.34, 6.92, 18.65], [4.46, 9.69, 18.8], [2.97, 5.54, 20.14], [5.94, 2.77, 20.14], [2.97, 0.0, 20.14], [5.94, 8.3, 20.14], [1.49, 9.69, 21.48], [4.61, 6.92, 21.63], [4.31, 1.38, 21.63], [1.49, 4.15, 21.77], [5.94, 0.0, 23.11], [2.97, 8.3, 23.11], [5.94, 5.54, 23.11], [2.97, 2.77, 23.11], [4.46, 4.15, 24.45], [1.63, 1.38, 24.6], [1.34, 6.92, 24.6], [4.46, 9.69, 24.74], [2.98, 5.54, 26.08], [5.92, 2.74, 26.07], [2.96, 11.06, 26.08], [5.93, 8.29, 26.1], [1.49, 9.66, 27.45], [4.64, 6.88, 27.58], [4.26, 1.4, 27.59], [1.45, 4.13, 27.66], [5.93, 0.04, 28.99], [2.91, 8.14, 29.05], [0.05, 5.51, 29.09], [3.03, 2.94, 29.01], [4.32, 4.37, 30.5], [1.61, 6.53, 30.61], [4.44, 4.04, 53.79], [1.59, 7.08, 53.74], [2.57, 7.9, 51.81], [3.29, 3.31, 51.71], [5.92, 5.66, 52.46], [1.37, 9.78, 50.83], [4.57, 1.3, 50.71], [4.34, 6.8, 50.64], [1.31, 4.32, 50.51], [5.9, 2.74, 49.2], [5.87, 8.32, 49.21], [2.9, 11.07, 49.19], [4.34, 4.23, 47.96], [1.6, 6.85, 47.84], [1.25, 1.32, 47.7], [4.46, 9.76, 47.57], [2.91, 8.3, 46.34], [2.91, 2.79, 46.34], [5.89, 5.54, 46.34], [1.37, 9.76, 45.1], [4.58, 1.32, 44.98], [4.22, 6.85, 44.83], [1.49, 4.23, 44.71], [5.89, 2.76, 43.47], [5.88, 8.32, 43.47], [2.91, 11.07, 43.47], [4.34, 4.23, 42.23], [1.6, 6.85, 42.11], [1.25, 1.32, 41.96], [4.46, 9.76, 41.84], [2.91, 8.3, 40.61], [2.91, 2.79, 40.61], [5.89, 5.54, 40.6], [1.37, 9.76, 39.37], [4.58, 1.32, 39.24], [4.22, 6.85, 39.1], [1.49, 4.23, 38.97], [5.89, 2.76, 37.74], [5.88, 8.32, 37.74], [2.91, 11.07, 37.74], [4.34, 4.23, 36.5], [1.6, 6.85, 36.38], [1.25, 1.29, 36.23], [4.47, 9.78, 36.1], [2.92, 8.31, 34.88], [2.89, 2.8, 34.88], [5.88, 5.54, 34.87], [1.35, 9.76, 33.61], [4.63, 1.42, 33.48], [4.21, 6.84, 33.38], [1.49, 4.24, 33.24], [5.76, 2.98, 31.89], [0.11, 8.09, 31.97], [2.96, 0.04, 32.12], [1.51, 1.56, 30.51], [4.44, 9.68, 30.53]], "largest_force_eV_per_A": 0.02}, "notes_on_the_results": {"known_limit": "An outer plane is only partly filled on ZnIn₂Se₄(100) (which keeps Se₂ of a plane of Se₃) and MgGeAs₂(100) (which keeps As₂ of a plane of As₄). Such a face's bare levels may be far from a real surface's, and so may the line-up where the crystals hardly bond. The comparison with measurements didn't count these among its partly filled polar planes. Our DFT code often warns that a k-mesh, which is shifted off Γ, lacks the crystal's symmetry. For 107 bulk crystals with that warning, the HSE06 gaps were within 0.1 eV of VASP's. Its effect on the slabs is untested. "}, "run_times": ["structure search with the learned potential PET-MAD and D3 (120 atoms): 358 s on 16 vCPUs (AMD EPYC).", "r²SCAN+rVV10 potentials and edges of a bulk crystal in our DFT code, 2 runs (7 to 8 atoms): 6 s each on 16 vCPUs (AMD EPYC).", "HSE06 band edges of a bulk crystal in our DFT code, 2 runs (7 to 8 atoms): 12 to 21 s each on 16 vCPUs (AMD EPYC).", "r²SCAN+rVV10 relaxation of a slab in our DFT code, 5 runs (56 to 120 atoms): 101 to 417 s each on 16 vCPUs (AMD EPYC, Intel Xeon).", "r²SCAN+rVV10 single point of a slab in our DFT code, 5 runs (56 to 120 atoms): 37 to 170 s each on 16 vCPUs (AMD EPYC, Intel Xeon)."]}